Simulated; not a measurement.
{"material": "P6₃/m Nb₃Te₄(10-10) on P2/c Lu₂WO₆(001)", "family": "metals on semiconductors and insulators", "design": {"substrate": "Lu2WO6", "film": "Nb3Te4", "fit": 1}, "method": "One abrupt interface between two stoichiometric slabs in vacuum, at 0 K, with the film strained to the substrate. Indices are on the axes of each space group's standard setting. Each crystal was relaxed beforehand in r²SCAN+rVV10 in VASP. The learned potential PET-MAD ranked its faces and endings, and with D3 chose the arrangement, and but for magnetic metals and some other magnets set the film's thinning and inner displacements and each slab's far face, which DFT holds as they are. r²SCAN+rVV10 in our DFT code (PAW, 480 eV, dipole correction) relaxed up to 6 Å on each side of the interface, and the same atoms of each slab alone, for up to three pairs of endings. The values are those of the pair with the highest work of separation less the cost of its two cuts, which is the potential's less what the bare slabs gain in DFT. Band edges are those of the unstrained bulk crystals in HSE06, plus any spin–orbit shift from r²SCAN in VASP, lined up by the atoms' potentials in each slab's middle, and followed to the interface along any field there.", "check_against_measurements": {"summary": "The barriers were compared with published measurements on 249 pairs, whatever face was measured and with a pair's two barriers related by its measured gap, and were 0.45 eV off for electrons and 0.53 for holes (root mean square), with the largest misses on wide gaps. Their differences between two substrates under one metal beat predicting none, though for electrons only narrowly without the gaps of over 5 eV, but those between two metals on one substrate didn't: they were 0.44 eV off against 0.38, though 70% of those measured at 0.2 eV or more had the right sign. The works were compared with those of 62 pairs, mostly from liquid drops on ceramics or glass and then raised by 28% (the median by which the solid metals' calculated surface energies exceed their liquids' measured surface tensions), and were 0.76 J/m² too high on average, most of all on nitrides, SiC and diamond, and their differences were worse than predicting none (1.04 against 0.54 J/m²). The dipole is unchecked. Where two metals' barriers were calculated to differ by 0.65 eV or more, the measured difference was typically a third of that, so a ranking of metals is the calculation's, and may not hold in real contacts. The 25 electron barriers that were calculated at 0.6 eV or less, with 1.5 eV or more for holes, were 0.5 eV too low on average. About a fifth of the library was added after this comparison: most of its magnets, ordered alloys and semimetals, every crystal of over 24 atoms, and those with Pr, Nd or a noble gas. Eleven electron barriers with those metals, seven of them Cr's, were then 0.77 eV off, or 0.43 without Cr on BN, which was 2.2 eV too low. Three more were stopped unfinished.", "properties": {"electron barrier": {"bar": "missed, with an error in a change of substrate of 0.63 eV, against a bar of 0.40 and 1.31 for predicting no change", "least_change_taken_as_resolved": "0.65 eV"}, "hole barrier": {"bar": "missed, with an error in a change of substrate of 0.80 eV, against a bar of 0.40 and 1.71 for predicting no change", "least_change_taken_as_resolved": "0.8 eV"}}, "failed": {"a barrier's change between two metals on one substrate": "an error of 0.44 eV, against a bar of 0.40 and 0.38 for predicting no change", "work of separation": "an error in a change of 1.04 J/m², against a bar of 0.45 and 0.54 for predicting no change"}}, "known_limit": "Against measurements of liquid metals on crystals with a gap, this method's works of separation did worse than predicting no change. They are those of ideal, clean faces, and can be many times the measured ones, above all on diamond, SiC and nitrides. Where our DFT code holds a lanthanide's 4f shell in the core, it uses pslibrary's PAW files with an added f projector. That projector was set by agreement with VASP, so a repeat in VASP isn't wholly independent.", "warnings": ["The 4f electrons of Lu are held in the core, as for a trivalent atom, by pslibrary's PAW files with an added f projector that was set by agreement with VASP.", "Only those faces of Lu₂WO₆ that have small cells were tried, so it may have one of lower energy.", "Nothing tests how far the two crystals would react in time, or whether this interface could be grown. Other faces, endings or oxygen contents can give very different values."], "caution": "Some of these results are doubtful; see the notes after them.", "substrate": {"formula": "Lu2WO6", "space_group": "P2/c", "lattice_lengths_A": [7.454, 5.209, 11.105], "face": "(001)", "cells_in_the_ending": 1, "outer_planes_before_relaxing": "O, LuO at 1.3 Å, WO₂ at 1.7 Å, Lu₂O₂ at 3.1 Å (the cut goes through a plane of LuO₂, and leaves it partly filled, with O)", "on_the_relaxed_bare_face": "each element's outermost atom lies at a depth of 0.0 Å for O, 1.5 Å for Lu and 1.5 Å for W", "hse06_gap_eV": 4.74, "r2scan_rvv10_gap_without_spin_orbit_coupling_eV": 3.73, "spin_orbit_coupling_included": true, "bare_ionisation_energy_eV": 8.09, "bare_electron_affinity_eV": 3.34}, "film": {"formula": "Nb3Te4", "space_group": "P6_3/m", "lattice_lengths_A": [10.752, 10.752, 3.648], "face": "(10-10)", "cells_in_the_ending": 1, "outer_planes_before_relaxing": "Nb, Te at 0.3 Å, Te at 1.5 Å, Nb at 1.9 Å", "on_the_relaxed_bare_face": "each element's outermost atom lies at a depth of 0.0 Å for Nb and 0.0 Å for Te", "note": "The lattice lengths are the unstrained crystal's, and the bare levels the strained film's.", "bare_work_function_eV": 3.72}, "fit": "2 cells of Nb₃Te₄(10-10) on 2 of Lu₂WO₆(001), with [0001] along [100], in 77.7 Å² and 200 atoms; the film is strained by +2.2% and −3.1% in the plane and +0.1% along its normal", "values": {"electron_barrier_eV": 0.42, "hole_barrier_eV": 4.32, "work_of_separation_J_per_m2": 1.34, "shortest_distance_across_A": 2.04, "interface_dipole_eV": -0.05}, "standard_errors": {"work_of_separation_J_per_m2": 0.03, "electron_barrier_eV": 0.2, "hole_barrier_eV": 0.2, "interface_dipole_eV": 0.23, "shortest_distance_across_A": 0.08}, "definitions": {"electron_barrier_eV": "The substrate's conduction edge less the Fermi level.", "hole_barrier_eV": "The Fermi level less the substrate's valence edge.", "work_of_separation_J_per_m2": "The energy to part the interface into two relaxed slabs, with the film still strained.", "shortest_distance_across_A": "The shortest distance between an atom of the substrate and one of the film.", "interface_dipole_eV": "How far joining raises the film's levels against the substrate's, from where a common vacuum level puts them.", "standard_errors": "Rough allowances for tied endings, a field in a slab, charge in r²SCAN's bands or a semimetal's gap on the k-mesh. They aren't statistical, and leave out the method's own error."}, "search": ["the learned potential PET-MAD, with D3's dispersion, relaxed 128 placings of 4 pairs of endings, and has a work of separation of 1.62 J/m² for this one", "Lu₂WO₆ ends, before relaxing and in one cell of its face, in O, LuO at 1.3 Å, WO₂ at 1.7 Å, Lu₂O₂ at 3.1 Å (the cut goes through a plane of LuO₂, and leaves it partly filled, with O)", "Nb₃Te₄ ends, before relaxing and in one cell of its face, in Nb, Te at 0.3 Å, Te at 1.5 Å, Nb at 1.9 Å"], "other_endings": ["in the same DFT with Lu₂WO₆ ending in LuO₂, WO₂ at 0.6 Å, Lu₂O₂ at 2.0 Å, O₂ at 2.4 Å, which ranks 0.02 J/m² behind: electron barrier 0.48 eV, hole barrier 4.26 eV, dipole +0.18 eV and work of separation 1.40 J/m², with a bare ionisation energy of 7.80 eV for Lu₂WO₆ and Nb–O nearest across (its joined cell's furthest atom, of O, moved 0.50 Å)", "in the same DFT with Nb₃Te₄ ending in Te, Te₂ at 0.6 Å, Nb at 1.1 Å, Nb₂ at 2.1 Å, which ranks 0.79 J/m² behind: electron barrier 1.47 eV, hole barrier 3.27 eV, dipole −0.09 eV and work of separation 0.55 J/m², with a bare work function of 4.73 eV for Nb₃Te₄ and Nb–O nearest across (its joined cell's furthest atom, of O, moved 2.21 Å; less sure, for a rearranged joined cell)", "another pair of endings ties with the first, in this ranking or in the potential's alone, so its values could have come first"], "bonding": "shortest distance across 2.04 Å (Nb–O, the film's atom first); contacts within 1.17 times their covalent radii and 0.7 Å of both atoms' shortest: Nb–O 6.4 per nm² at 2.04–2.24 Å, Te–Lu 2.6 per nm² at 3.01–3.28 Å, Te–W 1.3 per nm² at 3.14 Å", "structure": {"cell_A": [[0.0, 7.454, 0.0], [-10.417, 0.0, 0.0], [0.0, 0.0, 53.76]], "symbols": "O O Lu O W O O O Lu Lu O O W O O Lu O O O O Lu O W O O O Lu Lu O O W O O Lu O O O O Lu O W O O O Lu Lu O O W O O Lu O O O O Lu O W O O O Lu Lu O O O W O Lu O O O O Lu O W O O O Lu Lu O O W O O Lu O O O O Lu O W O O O Lu Lu O O W O O Lu O O O O Lu O W O O O Lu Lu O O W O O Lu O O O O Lu O W O O O Lu Lu O O O W O Lu O O Te Te Te Nb Nb Nb Nb Te Te Te Nb Te Te Nb Te Te Te Nb Nb Nb Nb Te Te Te Nb Te Te Nb Te Te Te Nb Nb Nb Nb Te Te Te Nb Te Te Nb Te Te Te Nb Nb Nb Nb Te Te Te Nb Te Te Nb", "substrate_atoms": 144, "positions_from_the_learned_potential_A": [[-3.17, 0.87, 6.69], [-10.35, 6.55, 7.85], [-4.0, 4.47, 8.18], [-2.76, 6.17, 8.27], [-3.88, 0.44, 8.18], [-4.71, 2.24, 8.25], [-5.29, 4.48, 9.73], [-2.57, 0.9, 9.57], [-0.95, 2.37, 9.98], [-1.29, 6.3, 9.77], [-2.76, 4.02, 9.94], [-5.11, 0.43, 10.14], [-3.96, 4.48, 11.41], [-4.52, 2.74, 11.45], [-2.75, 6.1, 11.44], [-3.62, 0.68, 11.68], [-0.1, 5.64, 11.86], [-1.87, 2.05, 12.05], [-3.39, 4.29, 13.15], [-5.04, 0.74, 13.33], [-1.64, 5.61, 13.44], [-2.41, 0.18, 13.7], [-1.28, 1.84, 13.8], [-0.73, 3.6, 13.8], [-0.19, 5.97, 15.01], [-2.7, 2.25, 15.06], [-4.25, 3.88, 15.27], [-3.97, 0.15, 15.27], [-2.7, 5.51, 15.49], [-0.19, 1.79, 15.53], [-1.28, 5.92, 16.74], [-0.73, 4.16, 16.74], [-2.41, 0.12, 16.84], [-1.64, 2.15, 17.11], [-5.04, 7.02, 17.21], [-3.39, 3.47, 17.4], [-1.82, 5.72, 18.51], [-0.17, 2.17, 18.7], [-3.57, 7.04, 18.8], [-2.8, 1.61, 19.07], [-3.93, 3.27, 19.17], [-4.48, 5.03, 19.17], [-5.02, 7.4, 20.38], [-2.5, 3.68, 20.42], [-0.96, 5.31, 20.64], [-1.24, 1.58, 20.64], [-2.5, 6.94, 20.85], [-5.02, 3.22, 20.9], [-3.93, 7.35, 22.11], [-4.48, 5.59, 22.11], [-2.8, 1.55, 22.21], [-3.57, 3.58, 22.48], [-0.17, 0.99, 22.58], [-1.82, 4.9, 22.76], [-3.33, 7.11, 23.87], [-5.07, 3.6, 24.12], [-1.66, 1.05, 24.17], [-2.46, 3.11, 24.49], [-1.29, 4.71, 24.54], [-0.7, 6.47, 24.6], [-0.26, 1.3, 26.0], [-2.58, 5.19, 26.0], [-4.27, 6.81, 25.89], [-3.95, 3.04, 26.12], [-2.81, 1.03, 26.13], [-0.13, 4.59, 26.3], [-9.84, 6.35, 28.06], [-1.44, 1.38, 27.53], [-2.29, 3.02, 27.76], [-1.28, 5.19, 27.94], [-5.42, 2.71, 27.86], [-1.99, 7.29, 28.29], [-8.38, 0.87, 6.69], [-5.14, 6.55, 7.85], [-9.21, 4.47, 8.18], [-7.97, 6.17, 8.27], [-9.09, 0.44, 8.18], [-9.92, 2.24, 8.25], [-0.08, 4.48, 9.73], [-7.78, 0.9, 9.57], [-6.15, 2.37, 9.98], [-6.5, 6.3, 9.77], [-7.97, 4.02, 9.94], [-10.32, 0.43, 10.14], [-9.17, 4.48, 11.41], [-9.73, 2.74, 11.45], [-7.96, 6.1, 11.44], [-8.83, 0.68, 11.68], [-5.31, 5.64, 11.86], [-7.08, 2.05, 12.05], [-8.59, 4.29, 13.15], [-10.25, 0.74, 13.33], [-6.85, 5.61, 13.44], [-7.62, 0.18, 13.7], [-6.49, 1.84, 13.8], [-5.94, 3.6, 13.8], [-5.39, 5.97, 15.01], [-7.91, 2.25, 15.06], [-9.46, 3.88, 15.27], [-9.17, 0.15, 15.27], [-7.91, 5.51, 15.49], [-5.39, 1.79, 15.53], [-6.49, 5.92, 16.74], [-5.94, 4.16, 16.74], [-7.62, 0.12, 16.84], [-6.85, 2.15, 17.11], [-10.25, 7.02, 17.21], [-8.59, 3.47, 17.4], [-7.03, 5.72, 18.51], [-5.37, 2.17, 18.7], [-8.78, 7.04, 18.8], [-8.01, 1.61, 19.07], [-9.14, 3.27, 19.17], [-9.69, 5.03, 19.17], [-10.23, 7.4, 20.38], [-7.71, 3.68, 20.42], [-6.17, 5.31, 20.64], [-6.45, 1.58, 20.64], [-7.71, 6.94, 20.85], [-10.23, 3.22, 20.9], [-9.14, 7.35, 22.11], [-9.69, 5.59, 22.11], [-8.01, 1.55, 22.21], [-8.78, 3.58, 22.48], [-5.37, 0.99, 22.58], [-7.03, 4.9, 22.76], [-8.55, 7.11, 23.87], [-10.31, 3.56, 24.11], [-6.86, 1.05, 24.12], [-7.66, 3.1, 24.46], [-6.47, 4.72, 24.51], [-5.95, 6.48, 24.5], [-5.43, 1.38, 25.76], [-7.77, 5.09, 25.99], [-9.35, 6.67, 25.95], [-9.13, 2.98, 26.04], [-7.93, 0.96, 26.12], [-5.25, 4.8, 26.26], [-5.73, 7.11, 27.62], [-6.57, 1.29, 27.46], [-7.94, 2.99, 27.85], [-6.59, 4.67, 27.88], [-0.02, 1.86, 28.52], [-7.86, 0.55, 28.65], [-1.26, 2.38, 47.07], [-8.47, 0.51, 46.75], [-4.57, 0.51, 46.57], [-6.51, 2.38, 45.82], [-1.89, 0.51, 45.12], [-9.88, 2.37, 44.98], [-5.36, 0.51, 43.86], [-7.39, 2.37, 43.26], [-3.24, 2.37, 43.4], [-0.1, 0.51, 43.0], [-2.53, 0.51, 41.26], [-5.28, 0.52, 40.9], [-1.09, 2.36, 39.75], [-3.85, 2.38, 39.39], [-6.36, 2.41, 37.77], [-3.21, 0.51, 37.25], [-9.51, 0.54, 37.21], [-1.09, 2.39, 36.71], [-6.94, 0.53, 35.76], [-4.64, 2.36, 35.57], [-0.04, 0.5, 34.6], [-2.04, 2.38, 34.07], [-8.42, 2.45, 34.1], [-5.2, 0.49, 33.6], [-7.75, 0.59, 32.11], [-0.06, 0.56, 31.5], [-6.11, 2.33, 30.75], [-8.77, 2.05, 29.82], [-1.26, 6.1, 47.07], [-8.47, 4.23, 46.75], [-4.57, 4.24, 46.57], [-6.51, 6.1, 45.82], [-1.89, 4.24, 45.12], [-9.88, 6.1, 44.98], [-5.36, 4.24, 43.86], [-7.39, 6.1, 43.26], [-3.24, 6.1, 43.4], [-0.1, 4.23, 43.0], [-2.53, 4.23, 41.26], [-5.28, 4.25, 40.9], [-1.09, 6.09, 39.75], [-3.85, 6.11, 39.39], [-6.36, 6.14, 37.77], [-3.21, 4.24, 37.25], [-9.51, 4.26, 37.21], [-1.09, 6.11, 36.71], [-6.94, 4.25, 35.76], [-4.64, 6.08, 35.57], [-0.1, 4.27, 34.66], [-2.06, 6.11, 34.07], [-8.39, 6.04, 34.04], [-5.22, 4.22, 33.58], [-7.84, 4.15, 31.85], [-10.39, 4.29, 30.79], [-6.26, 6.06, 30.63], [-8.87, 6.58, 29.82]], "relaxed_positions_A": [[-3.17, 0.87, 6.69], [-10.35, 6.55, 7.85], [-4.0, 4.47, 8.18], [-2.76, 6.17, 8.27], [-3.88, 0.44, 8.18], [-4.71, 2.24, 8.25], [-5.29, 4.48, 9.73], [-2.57, 0.9, 9.57], [-0.95, 2.37, 9.98], [-1.29, 6.3, 9.77], [-2.76, 4.02, 9.94], [-5.11, 0.43, 10.14], [-3.96, 4.48, 11.41], [-4.52, 2.74, 11.45], [-2.75, 6.1, 11.44], [-3.62, 0.68, 11.68], [-0.1, 5.64, 11.86], [-1.87, 2.05, 12.05], [-3.39, 4.29, 13.15], [-5.04, 0.74, 13.33], [-1.64, 5.61, 13.44], [-2.41, 0.18, 13.7], [-1.28, 1.84, 13.8], [-0.73, 3.6, 13.8], [-0.19, 5.97, 15.01], [-2.7, 2.25, 15.06], [-4.25, 3.88, 15.27], [-3.97, 0.15, 15.27], [-2.7, 5.51, 15.49], [-0.19, 1.79, 15.53], [-1.28, 5.92, 16.74], [-0.73, 4.16, 16.74], [-2.41, 0.12, 16.84], [-1.64, 2.15, 17.11], [-5.04, 7.02, 17.21], [-3.39, 3.47, 17.4], [-1.82, 5.72, 18.51], [-0.17, 2.17, 18.7], [-3.57, 7.04, 18.8], [-2.8, 1.61, 19.07], [-3.93, 3.27, 19.17], [-4.48, 5.03, 19.17], [-5.02, 7.4, 20.38], [-2.5, 3.68, 20.42], [-0.96, 5.31, 20.64], [-1.24, 1.58, 20.64], [-2.5, 6.94, 20.85], [-5.02, 3.22, 20.9], [-3.93, 7.35, 22.11], [-4.48, 5.59, 22.11], [-2.8, 1.55, 22.21], [-3.57, 3.58, 22.48], [-0.17, 0.99, 22.58], [-1.82, 4.9, 22.76], [-3.34, 7.11, 23.86], [-5.06, 3.61, 24.09], [-1.67, 1.02, 24.17], [-2.46, 3.09, 24.47], [-1.31, 4.68, 24.56], [-0.7, 6.45, 24.64], [-0.28, 1.28, 25.97], [-2.63, 5.17, 25.98], [-4.31, 6.83, 25.89], [-4.01, 3.01, 26.1], [-2.84, 1.01, 26.06], [-0.24, 4.43, 26.28], [-9.93, 6.19, 27.97], [-1.48, 1.33, 27.49], [-2.36, 2.95, 27.74], [-1.35, 5.12, 27.91], [-5.47, 2.77, 27.75], [-2.05, 7.22, 28.2], [-8.38, 0.87, 6.69], [-5.14, 6.55, 7.85], [-9.21, 4.47, 8.18], [-7.97, 6.17, 8.27], [-9.09, 0.44, 8.18], [-9.92, 2.24, 8.25], [-0.08, 4.48, 9.73], [-7.78, 0.9, 9.57], [-6.15, 2.37, 9.98], [-6.5, 6.3, 9.77], [-7.97, 4.02, 9.94], [-10.32, 0.43, 10.14], [-9.17, 4.48, 11.41], [-9.73, 2.74, 11.45], [-7.96, 6.1, 11.44], [-8.83, 0.68, 11.68], [-5.31, 5.64, 11.86], [-7.08, 2.05, 12.05], [-8.59, 4.29, 13.15], [-10.25, 0.74, 13.33], [-6.85, 5.61, 13.44], [-7.62, 0.18, 13.7], [-6.49, 1.84, 13.8], [-5.94, 3.6, 13.8], [-5.39, 5.97, 15.01], [-7.91, 2.25, 15.06], [-9.46, 3.88, 15.27], [-9.17, 0.15, 15.27], [-7.91, 5.51, 15.49], [-5.39, 1.79, 15.53], [-6.49, 5.92, 16.74], [-5.94, 4.16, 16.74], [-7.62, 0.12, 16.84], [-6.85, 2.15, 17.11], [-10.25, 7.02, 17.21], [-8.59, 3.47, 17.4], [-7.03, 5.72, 18.51], [-5.37, 2.17, 18.7], [-8.78, 7.04, 18.8], [-8.01, 1.61, 19.07], [-9.14, 3.27, 19.17], [-9.69, 5.03, 19.17], [-10.23, 7.4, 20.38], [-7.71, 3.68, 20.42], [-6.17, 5.31, 20.64], [-6.45, 1.58, 20.64], [-7.71, 6.94, 20.85], [-10.23, 3.22, 20.9], [-9.14, 7.35, 22.11], [-9.69, 5.59, 22.11], [-8.01, 1.55, 22.21], [-8.78, 3.58, 22.48], [-5.37, 0.99, 22.58], [-7.03, 4.9, 22.76], [-8.57, 7.12, 23.86], [-10.29, 3.56, 24.05], [-6.85, 1.05, 24.14], [-7.66, 3.09, 24.43], [-6.47, 4.72, 24.52], [-5.97, 6.5, 24.49], [-5.44, 1.36, 25.73], [-7.83, 5.08, 25.95], [-9.34, 6.69, 25.96], [-9.15, 2.94, 25.97], [-7.95, 0.95, 26.07], [-5.28, 4.81, 26.23], [-5.67, 7.13, 27.62], [-6.62, 1.24, 27.5], [-8.05, 2.99, 27.78], [-6.64, 4.58, 27.82], [-0.08, 1.77, 28.51], [-7.99, 0.39, 28.5], [-1.26, 2.24, 46.92], [-8.46, 0.37, 46.6], [-4.57, 0.37, 46.42], [-6.51, 2.24, 45.67], [-1.89, 0.37, 44.97], [-9.88, 2.23, 44.83], [-5.36, 0.37, 43.71], [-7.39, 2.23, 43.11], [-3.24, 2.23, 43.25], [-0.1, 0.37, 42.85], [-2.53, 0.37, 41.11], [-5.28, 0.38, 40.75], [-1.09, 2.22, 39.6], [-3.84, 2.24, 39.24], [-6.36, 2.27, 37.62], [-3.21, 0.37, 37.1], [-9.51, 0.4, 37.06], [-1.09, 2.25, 36.56], [-6.94, 0.39, 35.61], [-4.64, 2.22, 35.42], [-0.06, 0.37, 34.46], [-2.06, 2.25, 33.94], [-8.41, 2.32, 33.92], [-5.21, 0.36, 33.45], [-7.68, 0.45, 31.92], [-0.0, 0.47, 31.36], [-6.03, 2.06, 30.47], [-8.73, 2.02, 29.68], [-1.26, 5.96, 46.92], [-8.46, 4.09, 46.6], [-4.57, 4.1, 46.42], [-6.51, 5.96, 45.67], [-1.89, 4.1, 44.97], [-9.88, 5.96, 44.83], [-5.36, 4.1, 43.71], [-7.39, 5.96, 43.11], [-3.24, 5.96, 43.25], [-0.1, 4.09, 42.85], [-2.53, 4.09, 41.11], [-5.28, 4.11, 40.75], [-1.09, 5.95, 39.6], [-3.84, 5.97, 39.24], [-6.36, 6.0, 37.62], [-3.21, 4.1, 37.1], [-9.51, 4.12, 37.06], [-1.09, 5.97, 36.56], [-6.94, 4.11, 35.61], [-4.64, 5.94, 35.42], [-0.11, 4.13, 34.5], [-2.07, 5.97, 33.93], [-8.39, 5.91, 33.88], [-5.24, 4.07, 33.42], [-7.77, 3.94, 31.61], [-10.46, 4.17, 30.77], [-6.23, 5.93, 30.48], [-8.91, 6.36, 29.73]], "largest_force_eV_per_A": 0.043}, "notes_on_the_results": {"warnings": ["Lu₂WO₆'s bare levels, and so the dipole, are those of its partly filled plane, and may be far from a real surface's. So may the line-up, where the crystals hardly bond.", "The Fermi level has reached r²SCAN's own conduction band, whose carriers hold it back, so the barriers are less sure. The edges are read just behind the relaxed atoms.", "The joined cell has rearranged, moving an atom of O in Lu₂WO₆ by 1.7 Å, and another search could end elsewhere.", "The crystals have begun to react or mix, and the values include that. These atoms have lost at least half of their shortest bonds to their own crystal, and are bonded to the other: 1 O of Lu₂WO₆ (from W to Nb)."]}, "run_times": ["structure search with the learned potential PET-MAD and D3 (200 atoms): 933 s on 16 vCPUs (Intel Xeon).", "r²SCAN+rVV10 potentials and edges of a bulk crystal in our DFT code (36 atoms): 31 s on 16 vCPUs (AMD EPYC).", "HSE06 band edges of a bulk crystal in our DFT code (36 atoms): 98 s on 60 vCPUs (AMD EPYC).", "r²SCAN+rVV10 relaxation of a slab in our DFT code, 8 runs (144 to 200 atoms): 514 to 11,393 s each on 16 vCPUs (AMD EPYC, Intel Xeon).", "r²SCAN+rVV10 single point of a slab in our DFT code, 3 runs (200 atoms): 1,093 to 5,896 s each on 60 vCPUs (AMD EPYC, Intel Xeon).", "r²SCAN+rVV10 single point of a slab in our DFT code, 2 runs (144 atoms): 505 to 817 s each on 16 vCPUs (AMD EPYC).", "r²SCAN+rVV10 relaxation of a slab in our DFT code, 2 runs (56 atoms): 60 to 73 s each on 16 vCPUs (AMD EPYC, Intel Xeon).", "r²SCAN+rVV10 single point of a slab in our DFT code, 2 runs (56 atoms): 54 to 73 s each on 16 vCPUs (AMD EPYC)."]}